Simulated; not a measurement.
{"film": "amorphous Ga–Zn oxide (Ga:Zn = 1:5)", "defect": "an oxygen vacancy", "series": "Oxygen vacancies in amorphous Ga–Zn oxide (Ga:Zn = 1:5), from site to site", "method": "Plane-wave PAW DFT in our DFT code, at the one k-point (¼, ¼, ¼) and at the film's own fixed lattice. r²SCAN found the structures, with the middle of a smooth cutoff at 330 eV in the searches and then at 540 eV. HSE06, DD-PBE0 and HISS are single points at those structures, at 510 eV. DD-PBE0 has 1/ε∞ = 0.288 of exact exchange, by the film's calculated ε∞, and HISS is a double range-separated hybrid. An even number of electrons was relaxed without spin, and then tested for a lower magnetic state in r²SCAN, but in the hybrids only at saddles with a narrow gap. \"HSE06, relaxed\" is no single point, but has each structure converged again in HSE06. At each charge DFT relaxed starting structures about the site, and for a full shell that stayed there a learned potential proposed more. The lowest form at the site was taken, which needn't be the lowest in the cell. Where hops were searched, it then settled, step by step, into any lower minimum that it reaches with its electrons kept, either over less than 0.2 eV or, if that minimum is no hop away, by a way no higher than its lowest hop. Values are for the settled form unless they say otherwise. A vacancy lies at that O site of the perfect film which is left over when all O are matched to those by the least movement, so it can move while trapped electrons stay on some of the same metals. An ionised one often settles at another site, and its main level then includes that move. Annealing, which wasn't done, would let an ionised one find lower sites and the glass close up further about it, and so raise its levels. A hop moves an O or H by over 1.5 Å to another site, or changes what an H is bonded to. It keeps any trapped electrons at every minimum and saddle on its way, and in r²SCAN has a barrier back of at least 0.15 eV. Its barrier is r²SCAN's highest saddle over the start, with no zero-point energy or correction for images. Where it has several, those within 0.1 eV of that one were tested too, and some lower ones, as where its prefactor is large. Its rate adds the waiting time over any of them that lengthens the wait by a quarter or more in some method. An untested one may still be the slowest. A rate is along that one way, and counts no time in any minimum but the start. A hop's end may fall further. A single hop may be undone, so these aren't the activation energies of diffusion. Climbing-image nudged elastic bands (NEBs) ran towards the likeliest neighbouring minima. A saddle was sought at each hump, and any that converged was relaxed down both sides, until saddles, or NEBs with no hump, joined the two ends, or a few rounds had run. The lowest hops found are given, with each sort of end in turn. Rates are from harmonic transition-state theory with quantum modes and no thermal expansion, times Skodje and Truhlar's tunnelling factor for a parabolic barrier. A prefactor is one saddle's rate divided by exp(−barrier/kT), so it includes the zero-point energy, which the barrier leaves out. Every method's rate has r²SCAN's prefactor, in which any other mode within 15 cm⁻¹ of zero counts as 15. The modes are the whole cell's, at the lower cutoff. Structures and charges are r²SCAN's. In, Ga and Zn count as bonded to O within 2.65, 2.35 and 2.5 Å, and to H within 2.45, 2.2 and 2.25. A bond to O is broken or made if it passes that by 0.15 Å on both sides. Coordinates are in Å from the O, the vacant site, the H or the middle of two H.", "film's_making": "The film is modelled by 7 cubic, periodic and stoichiometric cells of 150 atoms, with no surface and no hydrogen of their own. A learned potential cooled each from a melt, at 30 K/ps from 1,900 to 700 K, at no pressure. Most compositions were cooled more slowly, but those like this one then tend to crystallise. 1 more of this film's cells was dropped for beginning to crystallise. r²SCAN relaxed the cells to zero pressure, though a cube keeps a shear stress of about 1 GPa, and aged them: it put a vacancy (neutral, and +2) or a proton at each O, or a hydride beside each metal atom, relaxed, undid that and relaxed again, and kept any form that was over 0.04 eV lower with no O–O or metal–metal bond. A wider search can still find lower ones. A sputtered or ALD film isn't made so, and its structure may differ.", "known_errors": "At 34 sites r²SCAN's search was repeated with twice the effort and another seed. Of their 50 lowest barriers, 37 stayed within 0.05 eV. The rest moved by a median of 24%, and three several-fold, mostly as the defect began in another form. At the full cutoff and with opposite finite differences, 12 hops' r²SCAN prefactors moved by 0.08 of a decade (root mean square; 20%), but the harmonic approximation itself wasn't tested. Converged again in cells eight times as large, in r²SCAN at the lower cutoff, 61 barriers moved by 0.10 eV (root mean square; 12% of their mean), and most where the defect rearranges the film widely. Nine more had saddles whose filled level lay over r²SCAN's conduction edge or within 0.3 eV of it, and at least four of those ionised. Even with their electrons kept at the defect, the nine fell by 25% on average (17% in HSE06 at those structures), and two by over 75%. At the same structures, 31 r²SCAN barriers differed in VASP by 0.05 eV (root mean square; 6%). Against the RPA at the same structures, 36 barriers of defects with H were on average 12% lower in r²SCAN, and 7 to 8% in HSE06 and DD-PBE0, while HISS's scattered by 12%. For 24 of bare vacancies, the root mean square difference was 5% in HSE06 and DD-PBE0, 10% in r²SCAN and 14% in HISS. ", "lab_check": "We found no measured barrier or rate that is known to be this defect's, so these values are unchecked. Models of films' anneals and transistors' drift that were built on like calculations have missed their tests against measurements.", "cell": {"atoms": "Ga12 Zn60 O78", "side_Å": 12.43, "film's_density_g/cm³": 5.27}, "site": "cell 2, site 83 (GaZn2), an O that was chosen at random, apart from its cell's others", "charges": [{"charge": "+2", "start": {"vacant_O_site_in_the_perfect_film": {"its_metals_(and_how_many_O_each_has)": "Ga at 1.83 Å (4 O), Zn at 1.93 Å (4 O), Zn at 2.00 Å (4 O)", "Bader_charge_e": -1.3, "electron's_potential_energy_over_the_mean_at_O_eV": 0.56}}, "search": "11 relaxations at neighbouring places, 24 NEBs and 21 saddles", "hops": [{"hop": "the vacancy moves", "saddles_on_the_way": 2, "film's_change": {"furthest_move": "O by 2.48 Å", "move_over_0.5_Å": "2 O, 1 Ga and 3 Zn", "bonds_broken": "1 Ga–O and 3 Zn–O", "bonds_made": "1 Ga–O and 3 Zn–O"}, "saddle": {"its_unstable_mode_moves_most": "O", "moving_O's_metals": "Zn at 1.85 Å (3 O), Zn at 2.01 Å (4 O), Zn at 2.05 Å (4 O)", "atoms_within_3.5_Å_of_the_moving_O_xyz": "O 0.00 0.00 0.00; Zn -0.44 0.89 1.56; Zn 1.17 -0.96 -1.32; Zn -1.62 -1.03 -0.71; O -0.23 -2.28 -1.45; Zn 0.93 -2.07 1.64; Zn 0.74 2.84 -0.11; O 1.63 0.60 -2.46; O 0.81 2.44 1.70; O -2.36 -1.69 1.04; Ga 0.15 1.52 -2.80; O -1.80 0.82 2.85", "imaginary_wavenumber_cm⁻¹": 135}, "end": {"metals_about_the_emptied_site": "Zn3"}, "end_over_the_start_eV": {"r²SCAN": -0.63, "HSE06": -0.65, "DD-PBE0": -0.67, "HISS": -0.75, "HSE06, relaxed": -0.65}, "barrier_eV": {"r²SCAN": 0.55, "HSE06": 0.56, "DD-PBE0": 0.58, "HISS": 0.6, "HSE06, relaxed": 0.56}, "barrier's_range_across_methods": {"eV": 0.05, "percent_of_their_mean": 9}, "zero-point_change_eV": -0.02, "rates": {"100 °C": {"prefactor_THz": 23.0, "log10_of_the_rate_per_second": {"r²SCAN": 6.0, "HSE06": 5.8, "DD-PBE0": 5.6, "HISS": 5.3, "HSE06, relaxed": 5.8}, "range_in_decades": 0.7}, "250 °C": {"prefactor_THz": 24.0, "log10_of_the_rate_per_second": {"r²SCAN": 8.1, "HSE06": 7.9, "DD-PBE0": 7.8, "HISS": 7.6, "HSE06, relaxed": 8.0}, "range_in_decades": 0.5}, "400 °C": {"prefactor_THz": 24.0, "log10_of_the_rate_per_second": {"r²SCAN": 9.3, "HSE06": 9.2, "DD-PBE0": 9.1, "HISS": 8.9, "HSE06, relaxed": 9.2}, "range_in_decades": 0.4}}}, {"hop": "the vacancy moves", "saddles_on_the_way": 1, "film's_change": {"furthest_move": "O by 2.31 Å", "move_over_0.5_Å": "2 O, 1 Ga and 2 Zn", "bonds_broken": "1 Ga–O and 2 Zn–O", "bonds_made": "3 Zn–O"}, "saddle": {"its_unstable_mode_moves_most": "O", "moving_O's_metals": "Ga at 1.77 Å (3 O), Zn at 1.98 Å (4 O), Zn at 2.10 Å (4 O)", "atoms_within_3.5_Å_of_the_moving_O_xyz": "O 0.00 0.00 0.00; Ga -0.63 0.83 -1.43; Zn 0.91 -1.71 0.40; Zn 0.49 1.82 0.93; O -0.33 2.48 -0.78; O 1.00 -1.19 2.26; Zn -2.05 -1.92 0.35; O -0.49 -2.95 -0.07; Zn -0.26 -0.09 3.02; O -1.18 0.48 -3.07; O 0.54 1.73 2.84", "imaginary_wavenumber_cm⁻¹": 63}, "end": {"metals_about_the_emptied_site": "GaZn2"}, "end_over_the_start_eV": {"r²SCAN": 0.45, "HSE06": 0.51, "DD-PBE0": 0.52, "HISS": 0.51, "HSE06, relaxed": 0.5}, "barrier_eV": {"r²SCAN": 0.75, "HSE06": 0.75, "DD-PBE0": 0.75, "HISS": 0.72, "HSE06, relaxed": 0.75}, "barrier's_range_across_methods": {"eV": 0.04, "percent_of_their_mean": 5}, "zero-point_change_eV": 0.03, "rates": {"100 °C": {"prefactor_THz": 2.9, "log10_of_the_rate_per_second": {"r²SCAN": 2.4, "HSE06": 2.3, "DD-PBE0": 2.3, "HISS": 2.8, "HSE06, relaxed": 2.3}, "range_in_decades": 0.5}, "250 °C": {"prefactor_THz": 3.7, "log10_of_the_rate_per_second": {"r²SCAN": 5.4, "HSE06": 5.3, "DD-PBE0": 5.3, "HISS": 5.7, "HSE06, relaxed": 5.3}, "range_in_decades": 0.4}, "400 °C": {"prefactor_THz": 4.1, "log10_of_the_rate_per_second": {"r²SCAN": 7.0, "HSE06": 7.0, "DD-PBE0": 7.0, "HISS": 7.3, "HSE06, relaxed": 7.0}, "range_in_decades": 0.3}}}, {"hop": "the vacancy moves", "saddles_on_the_way": 2, "film's_change": {"furthest_move": "O by 1.86 Å", "move_over_0.5_Å": "6 O, 9 Zn and 1 Ga", "bonds_broken": "1 Ga–O and 6 Zn–O", "bonds_made": "1 Ga–O and 4 Zn–O"}, "saddle": {"its_unstable_mode_moves_most": "O", "moving_O's_metals": "Zn at 1.96 Å (4 O), Zn at 2.05 Å (4 O), Zn at 2.18 Å (4 O)", "atoms_within_3.5_Å_of_the_moving_O_xyz": "O 0.00 0.00 0.00; Zn 1.15 -0.62 1.46; Zn -1.93 0.23 0.65; Zn -0.72 -2.01 -0.41; Ga 1.87 1.60 -0.61; O -2.16 -1.87 0.97; O 2.40 -1.83 0.49; Zn -1.38 0.27 -2.87; O 0.20 -1.24 3.03; O 1.54 1.67 -2.38; O -1.91 1.07 2.53", "imaginary_wavenumber_cm⁻¹": 120}, "end": {"metals_about_the_emptied_site": "Zn4"}, "end_over_the_start_eV": {"r²SCAN": -0.12, "HSE06": -0.09, "DD-PBE0": -0.1, "HISS": -0.16, "HSE06, relaxed": -0.1}, "barrier_eV": {"r²SCAN": 1.01, "HSE06": 1.02, "DD-PBE0": 1.06, "HISS": 1.11, "HSE06, relaxed": 1.02}, "barrier's_range_across_methods": {"eV": 0.09, "percent_of_their_mean": 9}, "zero-point_change_eV": -0.03, "rates": {"100 °C": {"prefactor_THz": 230.0, "log10_of_the_rate_per_second": {"r²SCAN": 0.7, "HSE06": 0.6, "DD-PBE0": 0.1, "HISS": -0.6, "HSE06, relaxed": 0.6}, "range_in_decades": 1.3}, "250 °C": {"prefactor_THz": 230.0, "log10_of_the_rate_per_second": {"r²SCAN": 4.6, "HSE06": 4.5, "DD-PBE0": 4.2, "HISS": 3.7, "HSE06, relaxed": 4.5}, "range_in_decades": 0.9}, "400 °C": {"prefactor_THz": 230.0, "log10_of_the_rate_per_second": {"r²SCAN": 6.8, "HSE06": 6.7, "DD-PBE0": 6.5, "HISS": 6.1, "HSE06, relaxed": 6.7}, "range_in_decades": 0.7}}}], "notes": ["The search also has a saddle that r²SCAN converged from a structure to which HSE06 had carried a higher one."]}, {"charge": "0", "start": {"vacant_O_site_in_the_perfect_film": {"its_metals_(and_how_many_O_each_has)": "Ga at 1.83 Å (4 O), Zn at 1.93 Å (4 O), Zn at 2.00 Å (4 O)", "Bader_charge_e": -1.3, "electron's_potential_energy_over_the_mean_at_O_eV": 0.56}, "trapped_electrons": {"of_the_highest_filled_level": "Ga with 3 O has 23% (and gains 0.75 e), Zn with 3 O has 18% (and gains 0.37 e)", "closest_of_those_metals": "Ga–Zn at 2.52 Å, against 3.12 in the perfect film"}}, "search": "12 relaxations at neighbouring places, 17 NEBs and 14 saddles", "ionising": "It can give electrons to the conduction band. In r²SCAN the lowest such way found has its top 0.93 eV over the start. That is only an upper bound, and has no rate, since the band lies well over its true edge at this k-point. That way is lower than any hop that was found at this charge, so in r²SCAN it would probably ionise first.", "hops": [{"hop": "the vacancy moves", "saddles_on_the_way": 2, "at_the_highest": "a rearrangement on the way", "film's_change": {"furthest_move": "O by 2.25 Å", "move_over_0.5_Å": "1 O and 1 Ga", "bonds_broken": "2 Zn–O", "bonds_made": "2 Zn–O"}, "saddle": {"its_unstable_mode_moves_most": "O", "moving_O's_metals": "Zn at 1.86 Å (3 O), Ga at 1.88 Å (3 O), Zn at 2.04 Å (4 O), Zn at 2.36 Å (4 O)", "atoms_within_3.5_Å_of_the_moving_O_xyz": "O 0.00 0.00 0.00; Zn 0.80 0.11 1.67; Ga 0.61 -1.18 -1.33; Zn -0.80 1.76 -0.65; Zn 1.93 1.08 -0.84; O 2.30 1.28 1.13; O 0.80 2.57 -1.38; O -2.02 1.09 -2.04; O -0.78 -1.87 -2.32; O 1.65 -2.60 -0.85; O -2.35 2.16 0.38; Zn -1.91 1.76 2.28", "imaginary_wavenumber_cm⁻¹": 99}, "end": {"trapped_electrons": {"of_the_highest_filled_level": "Zn with 3 O has 14% (and gains 0.44 e), Ga with 3 O has 14% (and gains 0.62 e)", "closest_of_those_metals": "Zn–Ga at 2.53 Å, against 3.40 in the perfect film"}, "metals_about_the_emptied_site": "GaZn3"}, "end_over_the_start_eV": {"r²SCAN": 0.36, "HSE06": 0.36, "DD-PBE0": 0.36, "HISS": 0.4, "HSE06, relaxed": 0.35}, "barrier_eV": {"r²SCAN": 1.19, "HSE06, relaxed": 1.48}, "barrier's_range_across_methods": {"eV": 0.3, "percent_of_their_mean": 22}, "zero-point_change_eV": -0.03, "notes": ["At the saddle, in HSE06, DD-PBE0 and HISS, the electrons lie in the conduction band, so there is no value.", "At the saddle, in r²SCAN and relaxed HSE06, the highest filled level lies over the conduction edge or within 0.3 eV of it, so in a larger cell the band may take its electrons.", "At the saddle, in HSE06, DD-PBE0 and HISS, two electrons are unpaired, though the structure was found without spin.", "At the saddle, the program warns of gap_may_close in HSE06, DD-PBE0, HISS and relaxed HSE06."]}]}], "note_on_the_runs": "A run of rough relaxations has up to four, with the time of all and the steps of the longest.", "run_times": ["rough r²SCAN relaxations of a search, in our DFT code, 6 runs (149 atoms): 294 to 444 s each on 4 vCPUs (AMD EPYC).", "rough r²SCAN bands, with their saddles and descents, in our DFT code, 41 runs (149 atoms): 136 to 3,012 s each on 4 vCPUs (AMD EPYC, Intel Xeon).", "r²SCAN saddle search and single point, in our DFT code, 6 runs (149 atoms): 290 to 932 s each on 8 vCPUs (Intel Xeon).", "HSE06 saddle search and single point, in our DFT code, 5 runs (149 atoms): 25 to 58 s each on one H100.", "a rough r²SCAN saddle and its descents, in our DFT code (149 atoms): 614 s on 4 vCPUs (Intel Xeon).", "single points in HSE06, DD-PBE0, HISS, with the search for lower states, in our DFT code, 8 runs (149 atoms): 37 to 193 s each on one H100.", "r²SCAN relaxation and single point, in our DFT code, 4 runs (149 atoms): 289 to 401 s each on 8 vCPUs (Intel Xeon).", "HSE06 relaxation and single point, in our DFT code, 4 runs (149 atoms): 20 to 27 s each on one H100.", "the whole cell's rough r²SCAN force constants, by finite differences, in our DFT code, 7 runs (149 atoms): 134 to 174 s each on one H100.", "single points in r²SCAN, HSE06, DD-PBE0, HISS, with the search for lower states, in our DFT code, 4 runs (149 atoms): 43 to 235 s each on one H100."]}